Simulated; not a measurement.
{"series": "The clean faces of CoAl in Pm-3m (221)", "what_changes": "the face and its ending", "about": "These values are gathered from the members' own records, and the series may have further members that aren't given here. A pair of members is compared in the methods that have both. The methods disagree on it if two put it in opposite orders, each by more than any stated margin, and it's otherwise too close to tell if one is within that margin. Signs are counted likewise. A percentage is null where the mean size is within the margin. Agreement between methods doesn't show that they're right.", "quantities": [{"quantity": "the surface energy, in J/m²", "methods_and_checks": ["Plane-wave PAW DFT, with no Hubbard U or spin–orbit coupling. rev-vdW-DF2 made the structures, and the other functionals are single points on those. Each energy had a search for lower electronic states, and is extrapolated to no smearing. optB88-vdW is close kin to rev-vdW-DF2, so their agreement shows little, and RPBE has no dispersion, which leaves layered and molecular crystals strained or unbound. Each slab is at least 12 Å thick, with the same ending on both sides and its middle held, and was shaken and relaxed in the face's smallest cell, so no larger reconstruction was searched. optB88-vdW and RPBE have spin on a slab only where rev-vdW-DF2 found a moment. Only up to nine faces with the smallest cells were tried, and none whose two sides can't be alike. Surface energies are at the middle of the range of chemical potentials, whose limits are where the film lies beside its neighbours among the solids that were calculated, by each functional's static energies. The indices are those of a cell with sides of 2.839, 2.839 and 2.839 Å. These surface energies and work functions haven't been checked against measurements."], "members": [{"member": "(210), ending 1, whose outer planes as cut, with their depths in Å, are Al 0.0; Co 0.6; Al 1.3; Co 1.9", "rev-vdW-DF2": 2.22, "r²SCAN+rVV10": 2.38, "optB88-vdW": 2.08, "RPBE": 1.9}, {"member": "(100), ending 1, whose outer planes as cut, with their depths in Å, are Al 0.0; Co 1.4; Al 2.8; Co 4.3", "rev-vdW-DF2": 2.24, "r²SCAN+rVV10": 2.12, "optB88-vdW": 2.13, "RPBE": 1.9}, {"member": "(111), ending 1, whose outer planes as cut, with their depths in Å, are Al 0.0; Co 0.8; Al 1.6; Co 2.5", "rev-vdW-DF2": 2.3, "r²SCAN+rVV10": 2.63, "optB88-vdW": 2.16, "RPBE": 2.02}, {"member": "(110), whose outer planes as cut, with their depths in Å, are AlCo 0.0; AlCo 2.0; AlCo 4.0; AlCo 6.0", "rev-vdW-DF2": 2.33, "r²SCAN+rVV10": 2.53, "optB88-vdW": 2.18, "RPBE": 1.93}, {"member": "(211), whose outer planes as cut, with their depths in Å, are AlCo 0.0; AlCo 1.2; AlCo 2.3; AlCo 3.5", "rev-vdW-DF2": 2.71, "r²SCAN+rVV10": 2.85, "optB88-vdW": 2.54, "RPBE": 2.31}, {"member": "(210), ending 2, whose outer planes as cut, with their depths in Å, are Co 0.0; Al 0.6; Co 1.3; Al 1.9", "rev-vdW-DF2": 3.25, "r²SCAN+rVV10": 3.25, "optB88-vdW": 3.07, "RPBE": 2.7}, {"member": "(111), ending 2, whose outer planes as cut, with their depths in Å, are Co 0.0; Al 0.8; Co 1.6; Al 2.5", "rev-vdW-DF2": 3.39, "r²SCAN+rVV10": 3.37, "optB88-vdW": 3.19, "RPBE": 2.86}, {"member": "(100), ending 2, whose outer planes as cut, with their depths in Å, are Co 0.0; Al 1.4; Co 2.8; Al 4.3", "rev-vdW-DF2": 4.04, "r²SCAN+rVV10": 3.54, "optB88-vdW": 3.82, "RPBE": 3.27}], "agreement": {"margin": 0.03, "all methods": {"on_each_member's_sign": {"agree": 8, "disagree": 0}, "on_each_pair's_order": {"agree": 23, "disagree": 1, "too_close_to_tell": 4}}, "r²SCAN+rVV10 against rev-vdW-DF2": {"on_each_member's_sign": {"agree": 8, "disagree": 0}, "on_each_pair's_order": {"agree": 26, "disagree": 0, "too_close_to_tell": 2}, "mean_difference": 0.0237, "mean_absolute_difference_as_percent_of_the_mean_size": 6.5, "mean_absolute_difference_in_changes_between_members_as_percent_of_their_mean_size": 37.2}, "optB88-vdW against rev-vdW-DF2": {"on_each_member's_sign": {"agree": 8, "disagree": 0}, "on_each_pair's_order": {"agree": 25, "disagree": 0, "too_close_to_tell": 3}, "mean_difference": -0.164, "mean_absolute_difference_as_percent_of_the_mean_size": 5.8, "mean_absolute_difference_in_changes_between_members_as_percent_of_their_mean_size": 5.6}, "RPBE against rev-vdW-DF2": {"on_each_member's_sign": {"agree": 8, "disagree": 0}, "on_each_pair's_order": {"agree": 24, "disagree": 0, "too_close_to_tell": 4}, "mean_difference": -0.449, "mean_absolute_difference_as_percent_of_the_mean_size": 16.0, "mean_absolute_difference_in_changes_between_members_as_percent_of_their_mean_size": 23.7}}}]}